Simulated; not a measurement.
{"material": "Pnnm OsAs₂(101) on I-42m Cu₂CdSnTe₄(001)", "family": "junctions of semiconductors and insulators", "design": {"substrate": "Cu2CdSnTe4", "film": "OsAs2", "fit": 1}, "method": "One abrupt interface between two stoichiometric slabs in vacuum, at 0 K, with the film strained to the substrate. Indices are on the axes of each space group's standard setting. Each crystal was relaxed beforehand in r²SCAN+rVV10 in VASP. The learned potential PET-MAD ranked its faces and endings, and with D3 chose the arrangement, and but for magnetic metals and some other magnets set the film's thinning and inner displacements and each slab's far face, which DFT holds as they are. r²SCAN+rVV10 in our DFT code (PAW, 480 eV, dipole correction) relaxed up to 6 Å on each side of the interface, and the same atoms of each slab alone, for up to three pairs of endings. The values are those of the pair with the highest work of separation less the cost of its two cuts, which is the potential's less what the bare slabs gain in DFT. Band edges are those of the unstrained bulk crystals in HSE06, plus any spin–orbit shift from r²SCAN in VASP, lined up by the atoms' potentials in each slab's middle, and followed to the interface along any field there.", "check_against_measurements": {"summary": "The valence offsets were compared with published measurements on 103 pairs, whatever face was measured, and the conduction offsets on 40, many of them derived from measured gaps. They were 0.91 and 0.93 eV off (root mean square). Half of the valence offsets were within 0.38 eV, but 19 missed by over 1 eV, and the worst by 3.9 eV. Sorted afterwards, those with a face that is said to be made neutral by a partly filled plane, or with a warning of a field, did no better than predicting no change, and those with a gap of over 6 eV were about 1.2 eV off. The work and the dipole are unchecked. About a fifth of the library was added after this comparison: most of its magnets, ordered alloys and semimetals, every crystal of over 24 atoms, and those with Pr, Nd or a noble gas.", "properties": {"valence offset": {"bar": "missed, with a mean error in a change of 0.92 eV, against a bar of 0.35 and 1.76 for predicting no change", "least_change_taken_as_resolved": "0.95 eV"}, "conduction offset": {"bar": "missed, with a mean error in a change of 0.70 eV, against a bar of 0.35 and 1.42 for predicting no change", "least_change_taken_as_resolved": "0.95 eV"}}}, "warnings": ["Spin–orbit coupling may close or invert Cu₂CdSnTe₄'s gap, which these edges don't allow for, so they may be out by a few tenths of an eV.", "Nothing tests how far the two crystals would react in time, or whether this interface could be grown. Other faces, endings or oxygen contents can give very different values."], "caution": "Some of these results are doubtful; see the notes after them.", "substrate": {"formula": "Cu2CdSnTe4", "space_group": "I-42m", "lattice_lengths_A": [6.214, 6.214, 12.35], "face": "(001)", "cells_in_the_ending": 1, "outer_planes_before_relaxing": "Cu, Te₂ at 1.3 Å (the cut goes through a plane of Cu₂, and leaves it partly filled, with Cu)", "on_the_relaxed_bare_face": "each element's outermost atom lies at a depth of 0.0 Å for Te, 0.0 Å for Cu, 1.7 Å for Cd and 1.8 Å for Sn", "hse06_gap_eV": 0.51, "r2scan_rvv10_gap_without_spin_orbit_coupling_eV": 0.17, "spin_orbit_coupling_included": true, "bare_ionisation_energy_eV": 4.87, "bare_electron_affinity_eV": 4.36}, "film": {"formula": "OsAs2", "space_group": "Pnnm", "lattice_lengths_A": [5.411, 6.197, 3.027], "face": "(101)", "cells_in_the_ending": 1, "outer_planes_before_relaxing": "As₂, Os₂ at 0.5 Å, As₂ at 0.9 Å, As₂ at 2.6 Å", "on_the_relaxed_bare_face": "each element's outermost atom lies at a depth of 0.0 Å for As and 0.5 Å for Os", "note": "The lattice lengths are the unstrained crystal's, and the bare levels the strained film's.", "hse06_gap_eV": 1.25, "r2scan_rvv10_gap_without_spin_orbit_coupling_eV": 0.81, "spin_orbit_coupling_included": true, "bare_ionisation_energy_eV": 5.38, "bare_electron_affinity_eV": 4.13}, "fit": "1 cell of OsAs₂(101) on 1 of Cu₂CdSnTe₄(001), with [10-1] along [100], in 38.6 Å² and 86 atoms; the film is strained by +0.3% and +0.2% in the plane and −0.1% along its normal", "values": {"valence_offset_eV": -0.35, "conduction_offset_eV": 0.39, "work_of_separation_J_per_m2": 1.4, "shortest_distance_across_A": 2.51, "interface_dipole_eV": 0.16, "alignment": "straddling (type I), with the lower conduction edge in Cu₂CdSnTe₄ and the higher valence edge in Cu₂CdSnTe₄"}, "standard_errors": {}, "definitions": {"valence_offset_eV": "The film's valence edge less the substrate's.", "conduction_offset_eV": "The film's conduction edge less the substrate's.", "work_of_separation_J_per_m2": "The energy to part the interface into two relaxed slabs, with the film still strained.", "shortest_distance_across_A": "The shortest distance between an atom of the substrate and one of the film.", "interface_dipole_eV": "How far joining raises the film's levels against the substrate's, from where a common vacuum level puts them."}, "search": ["the learned potential PET-MAD, with D3's dispersion, relaxed 32 placings, and has a work of separation of 1.30 J/m² for this one", "Cu₂CdSnTe₄ ends, before relaxing and in one cell of its face, in Cu, Te₂ at 1.3 Å (the cut goes through a plane of Cu₂, and leaves it partly filled, with Cu)", "OsAs₂ ends, before relaxing and in one cell of its face, in As₂, Os₂ at 0.5 Å, As₂ at 0.9 Å, As₂ at 2.6 Å"], "other_endings": [], "bonding": "shortest distance across 2.51 Å (As–Cu, the film's atom first); contacts within 1.17 times their covalent radii and 0.7 Å of both atoms' shortest: As–Cu 5.2 per nm² at 2.51–2.54 Å, Os–Cu 2.6 per nm² at 2.70 Å, Os–Te 5.2 per nm² at 2.71–2.72 Å", "structure": {"cell_A": [[6.214, 0.0, 0.0], [0.0, 6.214, 0.0], [0.0, 0.0, 60.48]], "symbols": "Cu Te Te Cd Sn Te Te Cu Cu Te Te Cd Sn Te Te Cu Cu Te Te Cd Sn Te Te Cu Cu Te Te Cd Sn Te Te Cu As As Os Os As As As As Os Os As As As As Os Os As As As As Os Os As As As As Os Os As As As As Os Os As As As As Os Os As As As As Os Os As As As As Os Os As As", "substrate_atoms": 32, "positions_from_the_learned_potential_A": [[3.11, 0.03, 7.29], [4.88, 1.68, 7.28], [1.37, 4.56, 7.28], [3.1, 3.1, 8.99], [6.21, 6.21, 9.06], [1.55, 1.54, 10.8], [4.66, 4.67, 10.79], [0.0, 3.11, 12.12], [3.11, 0.0, 12.12], [1.57, 4.65, 13.46], [4.65, 1.57, 13.46], [0.0, 0.0, 15.21], [3.11, 3.11, 15.21], [4.65, 4.65, 16.96], [1.57, 1.57, 16.96], [3.11, 0.0, 18.3], [0.0, 3.11, 18.3], [4.67, 1.54, 19.63], [1.54, 4.67, 19.63], [3.11, 3.11, 21.38], [0.0, 0.0, 21.38], [1.54, 1.54, 23.14], [4.67, 4.67, 23.14], [0.0, 3.11, 24.47], [3.11, 0.0, 24.47], [1.6, 4.61, 25.75], [4.56, 1.65, 25.82], [0.04, 0.16, 27.41], [2.97, 3.05, 27.79], [5.33, 4.2, 29.07], [2.28, 0.32, 29.16], [0.97, 2.51, 29.46], [0.34, 5.09, 53.2], [3.45, 0.27, 53.2], [1.22, 1.04, 52.72], [4.33, 4.32, 52.72], [2.05, 3.38, 52.61], [5.16, 1.98, 52.61], [5.07, 5.06, 50.6], [1.96, 0.3, 50.6], [5.87, 1.14, 50.17], [2.76, 4.22, 50.18], [0.49, 3.39, 49.76], [3.6, 1.97, 49.76], [3.54, 5.07, 47.99], [0.44, 0.3, 47.99], [4.36, 1.12, 47.55], [1.25, 4.23, 47.55], [5.17, 3.39, 47.1], [2.07, 1.96, 47.1], [2.06, 5.07, 45.35], [5.17, 0.3, 45.35], [2.88, 1.12, 44.91], [5.98, 4.23, 44.9], [3.68, 3.39, 44.46], [0.59, 1.96, 44.46], [0.58, 5.07, 42.71], [3.69, 0.3, 42.71], [1.4, 1.12, 42.26], [4.5, 4.23, 42.26], [2.2, 3.39, 41.82], [5.32, 1.96, 41.82], [5.31, 5.07, 40.07], [2.21, 0.3, 40.07], [6.13, 1.12, 39.62], [3.02, 4.23, 39.62], [0.72, 3.39, 39.18], [3.84, 1.96, 39.18], [3.83, 5.07, 37.43], [0.73, 0.3, 37.43], [4.65, 1.12, 36.98], [1.54, 4.23, 36.98], [5.45, 3.39, 36.53], [2.36, 1.96, 36.54], [2.32, 5.06, 34.78], [5.43, 0.29, 34.78], [3.14, 1.12, 34.33], [0.03, 4.24, 34.34], [3.94, 3.4, 33.89], [0.85, 1.95, 33.89], [0.81, 5.07, 32.1], [3.93, 0.24, 32.08], [1.67, 1.15, 31.69], [4.76, 4.17, 31.74], [2.45, 3.44, 31.25], [5.59, 1.92, 31.37]], "relaxed_positions_A": [[3.11, 0.03, 7.29], [4.88, 1.68, 7.28], [1.37, 4.56, 7.28], [3.1, 3.1, 8.99], [6.21, 6.21, 9.06], [1.55, 1.54, 10.8], [4.66, 4.67, 10.79], [0.0, 3.11, 12.12], [3.11, 0.0, 12.12], [1.57, 4.65, 13.46], [4.65, 1.57, 13.46], [0.0, 0.0, 15.21], [3.11, 3.11, 15.21], [4.65, 4.65, 16.96], [1.57, 1.57, 16.96], [3.11, 0.0, 18.3], [0.0, 3.11, 18.3], [4.67, 1.54, 19.63], [1.54, 4.67, 19.63], [3.11, 3.11, 21.38], [0.0, 0.0, 21.38], [1.54, 1.54, 23.14], [4.67, 4.67, 23.14], [0.0, 3.11, 24.47], [3.11, 0.0, 24.47], [1.63, 4.59, 25.78], [4.56, 1.64, 25.84], [0.09, 0.18, 27.4], [3.0, 3.05, 27.81], [5.35, 4.21, 29.06], [2.34, 0.36, 29.15], [0.95, 2.5, 29.41], [0.3, 5.12, 53.13], [3.4, 0.3, 53.13], [1.18, 1.07, 52.65], [4.28, 4.34, 52.65], [2.01, 3.41, 52.53], [5.12, 2.01, 52.53], [5.03, 5.09, 50.53], [1.92, 0.32, 50.53], [5.83, 1.16, 50.1], [2.72, 4.25, 50.1], [0.45, 3.41, 49.68], [3.56, 2.0, 49.69], [3.5, 5.1, 47.92], [0.4, 0.32, 47.92], [4.32, 1.15, 47.47], [1.21, 4.26, 47.47], [5.12, 3.42, 47.02], [2.03, 1.99, 47.03], [2.02, 5.1, 45.28], [5.13, 0.32, 45.28], [2.84, 1.15, 44.83], [5.94, 4.26, 44.83], [3.64, 3.42, 44.38], [0.55, 1.99, 44.39], [0.54, 5.1, 42.64], [3.65, 0.32, 42.64], [1.35, 1.15, 42.19], [4.46, 4.26, 42.19], [2.16, 3.42, 41.74], [5.28, 1.99, 41.75], [5.27, 5.1, 40.0], [2.17, 0.32, 40.0], [6.09, 1.15, 39.55], [2.98, 4.26, 39.55], [0.68, 3.42, 39.1], [3.8, 1.99, 39.11], [3.79, 5.1, 37.36], [0.69, 0.32, 37.35], [4.61, 1.15, 36.91], [1.5, 4.26, 36.91], [5.41, 3.42, 36.46], [2.32, 1.99, 36.47], [2.3, 5.09, 34.72], [5.41, 0.32, 34.72], [3.12, 1.15, 34.25], [0.01, 4.27, 34.28], [3.91, 3.43, 33.85], [0.82, 1.99, 33.85], [0.78, 5.1, 32.04], [3.89, 0.26, 32.02], [1.66, 1.18, 31.65], [4.75, 4.21, 31.7], [2.43, 3.46, 31.19], [5.57, 1.96, 31.32]], "largest_force_eV_per_A": 0.031}, "notes_on_the_results": {"known_limit": "Our DFT code often warns that a k-mesh, which is shifted off Γ, lacks the crystal's symmetry. For 107 bulk crystals with that warning, the HSE06 gaps were within 0.1 eV of VASP's. Its effect on the slabs is untested. ", "warnings": ["Cu₂CdSnTe₄'s bare levels, and so the dipole, are those of its partly filled plane, and may be far from a real surface's. So may the line-up, where the crystals hardly bond.", "The slab of OsAs₂ carries a field, by which its levels are put 0.18 eV lower at the interface than in its middle. The values are less sure for that.", "Alone, the slab of OsAs₂ has states deep in its gap, as a face that isn't fully reconstructed does. Its bare levels, the dipole and the work may therefore be far from a real surface's, and so may the line-up where the crystals hardly bond.", "The joined cell has next to no gap in r²SCAN, so the offsets depend on how the states there are filled.", "The joined cell has rearranged, moving an atom of Cu in Cu₂CdSnTe₄ by 1.7 Å, and another search could end elsewhere.", "Alone, the slab of Cu₂CdSnTe₄ has rearranged, moving an atom of Cu by 1.3 Å. Its bare levels are that slab's, and the work is measured against it."]}, "run_times": ["structure search with the learned potential PET-MAD and D3 (86 atoms): 131 s on 16 vCPUs (Intel Xeon).", "r²SCAN+rVV10 potentials and edges of a bulk crystal in our DFT code, 2 runs (6 to 8 atoms): 8 to 11 s each on 16 vCPUs (AMD EPYC, Intel Xeon).", "HSE06 band edges of a bulk crystal in our DFT code, 2 runs (6 to 8 atoms): 9 to 22 s each on 16 vCPUs (AMD EPYC, Intel Xeon).", "r²SCAN+rVV10 relaxation of a slab in our DFT code, 3 runs (32 to 86 atoms): 60 to 1,510 s each on 16 vCPUs (Intel Xeon).", "r²SCAN+rVV10 single point of a slab in our DFT code, 3 runs (32 to 86 atoms): 33 to 295 s each on 16 vCPUs (Intel Xeon)."]}